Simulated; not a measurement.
{"formula": "Nb4WGe3", "space_group": "I4/mcm", "property": "Bader charges", "method": {"name": "r²SCAN, with Bader's analysis of the density", "program": "our DFT code", "known_error": "In our tests on over 100 crystals, our DFT code's and VASP's mean charges of an element differed by 0.01 e in the median, and by about 0.3 e at most, in perchlorates, where our DFT code's match a calculation with all the electrons."}, "notes": ["A Bader charge is not an oxidation state: in a salt it's usually smaller, and in an alloy it also counts how the atoms share the space.", "Our own script averages the atoms' charges, and gives any maximum of the density on a bond between two like atoms of a non-metal or metalloid to those atoms.", "Electrons between the atoms, as in an electride, count as an atom's unless the density has a maximum there.", "The values leave out spin–orbit coupling."], "values": {"mean_charges_e": {"Nb": 0.81, "W": -0.01, "Ge": -1.08}, "mean_basin_volumes_Å3": {"Nb": 15.1, "W": 17.1, "Ge": 17.7}}, "structure": {"cell": {"a": 10.103, "c": 5.116}, "sites": [["Nb", "16k", 0.0765, 0.2248, 0], ["W", "4b", 0, 0.5, 0.25], ["Ge", "4a", 0, 0, 0.25], ["Ge", "8h", 0.1643, 0.6643, 0]], "relaxed_in": "r²SCAN", "starting_structure": "a guess, made by putting other elements into another crystal's structure, and relaxing or resizing it with learned potentials"}, "ground_state": {"method": "r²SCAN", "program": "our DFT code", "energy_above_hull_meV_per_atom": 3, "magnetic_order": "none"}, "run_times": {"this_property": ["Our DFT code, r²SCAN single point with Bader charges (16 atoms, 360 k-points): 28 s on 4 vCPUs (AMD EPYC)."]}}